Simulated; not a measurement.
{"series": "Reactions with Al(C2H5)3 in the gas: exchange of ligands, by its Al–C2H5, at a precursor's CH2CHCH2", "what_changes": "the precursor, which may be a fragment of one or the product of its earlier exchanges, and may never have been made", "about": "These values are gathered from the members' own records, and the series may have further members that aren't given here. A pair of members is compared in the methods that have both. The methods disagree on it if two put it in opposite orders, each by more than any stated margin, and it's otherwise too close to tell if one is within that margin. Signs are counted likewise. A percentage is null where the mean size is within the margin. Agreement between methods doesn't show that they're right.", "quantities": [{"quantity": "the reaction's enthalpy at 298 K, in kJ/mol", "methods_and_checks": ["Single points in def2-TZVPD in PySCF, on ωB97X-D3(BJ) structures (or in a few cases ωB97X-V's) that the learned potential OrbMol-v2 proposed, with harmonic thermal terms. Each is one reaction of free molecules in the gas, which was listed by rule, and the pair may react faster in another way. Against measurements on small molecules, ωB97M-V missed three of our five marks. Its reaction enthalpies are off by 7 kJ/mol on average (8%) in 27 cases with no transition metal, which passed, and by 20 (24%) in 14 with one, which missed. Its 16 rates of abstraction are off threefold on average, which passed. Its 12 other rates are off twentyfold, and their changes between like cases by 106%, which missed. The worst are its only two of transition metals: Ti(NMe2)4 with NH3 is ten million times too slow, for no known reason, and Fe(CO)4 with H2, which changes spin, 20,000 times too fast. Its 20 activation energies are off by 7 kJ/mol (42%), which missed. In that order CCSD(T), which lacks that Ti case, is off by 6%, 16%, elevenfold, eightfold and 21%. Four more cases have no calculated rate. Nearly all the rates are of silanes and germanes, and none is of Mo, W, Ru, Rh or Ir, nor of an exchange between centres, a silylation, an addition to an oxo or a transfer of O."], "members": [{"member": "Co(CH2CHCH2)(CO)3 + Al(C2H5)3 → Co(C2H5)(CO)3 + Al(CH2CHCH2)(C2H5)2", "note": "Its own record has doubts.", "ωB97M-V": 67.1, "PW6B95-D3(BJ)": 59.5, "PBE0-D3(BJ)": 63.1, "r²SCAN-D4": 64.0}, {"member": "Mo(CH2CHCH2)Cp(CO)2 + Al(C2H5)3 → Mo(C2H5)Cp(CO)2 + Al(CH2CHCH2)(C2H5)2 (Cp is cyclopentadienyl, C5H5)", "ωB97M-V": 83.6, "PW6B95-D3(BJ)": 78.9, "PBE0-D3(BJ)": 84.3, "r²SCAN-D4": 79.4}, {"member": "Ni(CH2CHCH2)Cp + Al(C2H5)3 → Ni(C2H5)Cp + Al(CH2CHCH2)(C2H5)2 (Cp is cyclopentadienyl, C5H5)", "note": "Its own record has doubts.", "ωB97M-V": 80.2, "PW6B95-D3(BJ)": 76.6, "PBE0-D3(BJ)": 81.9, "r²SCAN-D4": 90.2}, {"member": "Rh(CH2CHCH2)3 + Al(C2H5)3 → Rh(CH2CHCH2)2(C2H5) + Al(CH2CHCH2)(C2H5)2", "note": "Its own record has doubts.", "ωB97M-V": 43.9, "PW6B95-D3(BJ)": 34.9, "PBE0-D3(BJ)": 37.8, "r²SCAN-D4": 31.6}], "agreement": {"margin": 4.0, "all methods": {"on_each_member's_sign": {"agree": 4, "disagree": 0}, "on_each_pair's_order": {"agree": 5, "disagree": 0, "too_close_to_tell": 1}}, "PW6B95-D3(BJ) against ωB97M-V": {"on_each_member's_sign": {"agree": 4, "disagree": 0}, "on_each_pair's_order": {"agree": 5, "disagree": 0, "too_close_to_tell": 1}, "mean_difference": -6.22, "mean_absolute_difference_as_percent_of_the_mean_size": 9.1, "mean_absolute_difference_in_changes_between_members_as_percent_of_their_mean_size": 14.4}, "PBE0-D3(BJ) against ωB97M-V": {"on_each_member's_sign": {"agree": 4, "disagree": 0}, "on_each_pair's_order": {"agree": 5, "disagree": 0, "too_close_to_tell": 1}, "mean_difference": -1.92, "mean_absolute_difference_as_percent_of_the_mean_size": 4.5, "mean_absolute_difference_in_changes_between_members_as_percent_of_their_mean_size": 21.3}, "r²SCAN-D4 against ωB97M-V": {"on_each_member's_sign": {"agree": 4, "disagree": 0}, "on_each_pair's_order": {"agree": 5, "disagree": 0, "too_close_to_tell": 1}, "mean_difference": -2.4, "mean_absolute_difference_as_percent_of_the_mean_size": 10.8, "mean_absolute_difference_in_changes_between_members_as_percent_of_their_mean_size": 51.4}}}, {"quantity": "the enthalpy of the fastest path's highest saddle over the free reactants at 298 K, in kJ/mol", "methods_and_checks": ["Single points in def2-TZVPD in PySCF, on ωB97X-D3(BJ) structures (or in a few cases ωB97X-V's) that the learned potential OrbMol-v2 proposed, with harmonic thermal terms. Each is one reaction of free molecules in the gas, which was listed by rule, and the pair may react faster in another way. Against measurements on small molecules, ωB97M-V missed three of our five marks. Its reaction enthalpies are off by 7 kJ/mol on average (8%) in 27 cases with no transition metal, which passed, and by 20 (24%) in 14 with one, which missed. Its 16 rates of abstraction are off threefold on average, which passed. Its 12 other rates are off twentyfold, and their changes between like cases by 106%, which missed. The worst are its only two of transition metals: Ti(NMe2)4 with NH3 is ten million times too slow, for no known reason, and Fe(CO)4 with H2, which changes spin, 20,000 times too fast. Its 20 activation energies are off by 7 kJ/mol (42%), which missed. In that order CCSD(T), which lacks that Ti case, is off by 6%, 16%, elevenfold, eightfold and 21%. Four more cases have no calculated rate. Nearly all the rates are of silanes and germanes, and none is of Mo, W, Ru, Rh or Ir, nor of an exchange between centres, a silylation, an addition to an oxo or a transfer of O."], "members": [{"member": "Co(CH2CHCH2)(CO)3 + Al(C2H5)3 → Co(C2H5)(CO)3 + Al(CH2CHCH2)(C2H5)2", "note": "Its own record has doubts.", "ωB97M-V": 51.2, "PW6B95-D3(BJ)": 41.8, "PBE0-D3(BJ)": 52.5, "r²SCAN-D4": 67.3}, {"member": "Mo(CH2CHCH2)Cp(CO)2 + Al(C2H5)3 → Mo(C2H5)Cp(CO)2 + Al(CH2CHCH2)(C2H5)2 (Cp is cyclopentadienyl, C5H5)", "ωB97M-V": 102.2, "PW6B95-D3(BJ)": 97.1, "PBE0-D3(BJ)": 104.7, "r²SCAN-D4": 97.6}], "agreement": {"margin": 4.0, "all methods": {"on_each_member's_sign": {"agree": 2, "disagree": 0}, "on_each_pair's_order": {"agree": 1, "disagree": 0}}, "PW6B95-D3(BJ) against ωB97M-V": {"on_each_member's_sign": {"agree": 2, "disagree": 0}, "on_each_pair's_order": {"agree": 1, "disagree": 0}, "mean_difference": -7.25, "mean_absolute_difference_as_percent_of_the_mean_size": 9.5, "mean_absolute_difference_in_changes_between_members_as_percent_of_their_mean_size": 8.4}, "PBE0-D3(BJ) against ωB97M-V": {"on_each_member's_sign": {"agree": 2, "disagree": 0}, "on_each_pair's_order": {"agree": 1, "disagree": 0}, "mean_difference": 1.9, "mean_absolute_difference_as_percent_of_the_mean_size": 2.5, "mean_absolute_difference_in_changes_between_members_as_percent_of_their_mean_size": 2.4}, "r²SCAN-D4 against ωB97M-V": {"on_each_member's_sign": {"agree": 2, "disagree": 0}, "on_each_pair's_order": {"agree": 1, "disagree": 0}, "mean_difference": 5.75, "mean_absolute_difference_as_percent_of_the_mean_size": 13.5, "mean_absolute_difference_in_changes_between_members_as_percent_of_their_mean_size": 40.6}}}]}